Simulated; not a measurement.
{"property": "nucleation of a metal on a surface: a small cluster", "metal": "Ti", "atoms": 2, "substrate": "bare GaAs(110)", "series": ["Ti clusters on bare GaAs(110), by the number of atoms", "Clusters of 2 atoms on bare GaAs(110), by the metal", "Clusters of 2 Ti atoms, by the substrate"], "slab": "The slab was cut from the bulk crystal, with 5 atomic layers and a bare, relaxed back. The lowest 2 are held. Its cell has 60 atoms.", "method": "Plane-wave PAW DFT in our DFT code, with a dipole correction, a 2×2 k-mesh shifted off Γ and 0.03 eV of Gaussian smearing, from which the energies are extrapolated to none. r²SCAN+rVV10 (cutoff 450 eV) chose the structures. PBEsol (420 eV) and rev-vdW-DF2 (420 eV) relaxed those again wherever they give a value, with no wider search. All are on r²SCAN+rVV10's lattice. HSE06+D3(BJ) (420 eV) gives single points on r²SCAN+rVV10's structures. In our DFT code each final energy had a search for lower electronic states with collinear spins, which doesn't try every magnetic order. There is no spin–orbit, zero-point or thermal term, and no vibrations were calculated. The free atom is in each method's lowest state, which needn't be the real atom's.", "search": "The learned potentials PET-MAD-S v1.6.0 and PET-OMat-S v1.0.0 (with D3) and a third one relaxed 430 random, grown and altered starts, and any that split or came within 4.3 Å of its periodic image was dropped. r²SCAN+rVV10 at 450 eV on a 1×1 k-mesh shifted off Γ began to relax 8 of their low structures, and went on with 1, of which 1 had the full settings. A potential also chose some of the relaxations' steps, but every structure here ends on DFT's own forces (at most 0.06 eV/Å, or 0.08 in the other relaxed methods).", "definitions": "On the learned potentials most of this metal's clusters break bonds of this surface, so flat and heaped ones aren't compared. The energies are of the lowest structure that was met by relaxing clusters onto the surface, and include any reaction, so the binding against free atoms is only a lower bound. A positive binding is a gain.", "known_errors": "This method missed our own marks against measurements. In r²SCAN+rVV10, dimers' binding on metals had a median error of 47% (0.09 eV; always guessing the measured median gives 34%), too strong in 6 of 14, with the right sign in 10 of 11 changes over 0.1 eV. Lone atoms' binding, nearly all on metals, had a median error of 26% (0.53 eV; always guessing the measured median gives 15%), too strong in 21 of 26, with the right sign in 48 of 62 changes over 0.1 eV. Whether the flat cluster of six is the lower gave the observed wetting in 50 of 59 pairs, and wrongly said 'wets' in 9 and 'does not wet' in 0, while guessing that metals alone are wetted gets 50. No nitride, silica or passivated face was among these. A search of twice the effort from another seed, on 5 random pairs of this sort, ended over 0.1 eV lower for 3 of 10 structures and as much higher for 1 (by at most 0.6 eV, or 4% of that one's binding against free atoms).", "doubts": ["Some of these results are doubtful; see the notes after them."], "energies_eV": {"binding per atom, against lone adatoms": {"r²SCAN+rVV10": 0.42, "HSE06+D3(BJ)": 0.26}, "energy per atom over the bulk metal": {"r²SCAN+rVV10": 0.76, "PBEsol": 0.74, "rev-vdW-DF2": 0.65}, "binding per atom, against free atoms": {"r²SCAN+rVV10": 4.12, "PBEsol": 5.08, "rev-vdW-DF2": 4.73, "HSE06+D3(BJ)": 3.88}}, "agreement_on_the_sign": {"binding per atom, against lone adatoms": "all 2 methods agree"}, "structures_in_r²SCAN+rVV10": {"surface_cell_ang": [[11.98, 0.0], [0.0, 11.3]], "lowest": {"shape": "a line", "distances_between_neighbours_ang": [3.35], "each_atom's_nearest_in_the_slab_ang": ["As 2.45, As 2.51, As 2.62, Ga 2.67", "As 2.42, Ga 2.63, As 2.66, Ga 2.69, Ga 2.70, As 2.74"], "heights_over_the_clean_slab's_highest_atom_but_H_ang": [-0.12, -0.14], "slab_bonds_parted": {"As–Ga": 2}, "largest_move_of_a_slab_atom_but_H_ang": 3.29, "bader_charge_e": 2.7, "atoms'_Hirshfeld_moments_muB": [0.4, 1.0], "moment_of_the_cell_muB": 2.0, "highest_filled_and_lowest_empty_level_on_the_mesh_from_the_vacuum_eV": [-4.77, -4.22], "binding_within_the_cluster_lifted_off_and_frozen_eV": 0.97, "binding_of_that_frozen_cluster_to_the_slab_eV": 7.27, "distance_to_its_periodic_image_ang": 8.7, "atoms_from_its_middle_ang": ["Ti -1.65 0.30 0.01", "Ti 1.65 -0.30 -0.01"], "nearest_slab_atoms_ang": ["As 0.11 0.39 1.72", "As -1.84 2.81 0.01", "As -0.14 -0.19 -2.08", "Ga 3.77 1.24 0.13", "As 1.87 -2.96 0.02", "Ga -4.18 1.11 0.24", "Ga 1.89 -1.77 -2.26", "Ga 0.57 2.16 -0.32", "As 3.81 -0.24 -2.05", "Ga -2.22 -1.66 -2.21", "As -2.21 -2.71 0.06", "As -4.15 -0.15 -2.06"]}}, "states_in_HSE06+D3(BJ)": {"lowest": {"moment_of_the_cell_muB": 2.0, "highest_filled_and_lowest_empty_level_on_the_mesh_from_the_vacuum_eV": [-4.97, -3.95]}, "clean slab": {"band_edges_from_the_vacuum_on_a_2x2_mesh_through_Gamma_eV": [-5.33, -4.0]}}, "lone_adatom": {"binding_against_the_free_atom_eV": {"r²SCAN+rVV10": 3.69, "HSE06+D3(BJ)": 3.62}, "in_r²SCAN+rVV10": {"each_atom's_nearest_in_the_slab_ang": ["Ga 2.55, As 2.70, Ga 2.71, As 2.71, Ga 2.72, As 2.80"], "heights_over_the_clean_slab's_highest_atom_but_H_ang": [-0.25], "largest_move_of_a_slab_atom_but_H_ang": 0.98, "bader_charge_e": 1.25, "atoms'_Hirshfeld_moments_muB": [1.4], "moment_of_the_cell_muB": 2.0, "highest_filled_and_lowest_empty_level_on_the_mesh_from_the_vacuum_eV": [-4.62, -3.88]}}, "free_atom's_unpaired_electrons": {"r²SCAN+rVV10": 4.0, "PBEsol": 4.0, "rev-vdW-DF2": 3.5, "HSE06+D3(BJ)": 2.0, "r²SCAN+rVV10 in VASP": 4.0}, "bulk_metal_cohesive_energy_eV": {"r²SCAN+rVV10": 4.87, "PBEsol": 5.82, "rev-vdW-DF2": 5.38}, "clean_slab_in_r²SCAN+rVV10": {"band_edges_from_the_vacuum_on_a_2x2_mesh_through_Gamma_eV": [-5.17, -4.16]}, "notes_on_the_results": {"doubts": ["On the learned potentials, bonds of the slab parted under 72% of the clusters of four that were let down on it. Such structures are many, so a lower one may well have been missed, for the lone adatom too."]}, "run_times": ["relaxations with a learned potential, and not DFT, 3 runs (61 to 62 atoms): 6 to 17 s each on one shared H100.", "search for a cluster's structures on the learned potential PET-MAD-S v1.6.0, 2 runs (61 to 62 atoms): 265 to 743 s each on 8 vCPUs (AMD EPYC).", "search for a cluster's structures on the learned potential PET-OMat-S v1.0.0, 2 runs (61 to 62 atoms): 215 to 511 s each on 8 vCPUs (AMD EPYC).", "r²SCAN+rVV10 points of a first look at a cluster, in our DFT code, 11 runs (61 to 62 atoms): 220 to 584 s each on 8 vCPUs (AMD EPYC 9755, Intel Xeon).", "r²SCAN+rVV10 points of a first look at a cluster (first steps chosen on PET-MAD-S v1.6.0, corrected to them), in our DFT code, 2 runs (61 to 62 atoms): 390 to 437 s each on 8 vCPUs (AMD EPYC 9755, Intel Xeon).", "r²SCAN+rVV10 points of a first look at a cluster (first steps chosen on PET-OMat-S v1.0.0, corrected to them), in our DFT code, 3 runs (61 to 62 atoms): 388 to 503 s each on 8 vCPUs (AMD EPYC 9755, Intel Xeon).", "r²SCAN+rVV10 points that relax a cluster (first steps chosen on PET-OMat-S v1.0.0, corrected to them), in our DFT code, 3 runs (61 to 62 atoms): 185 to 280 s each on 8 vCPUs (Intel Xeon).", "r²SCAN+rVV10 points that relax a cluster, with the search for lower states (first steps chosen on PET-OMat-S v1.0.0, corrected to them), in our DFT code, 2 runs (61 to 62 atoms): 406 to 444 s each on 16 vCPUs (AMD EPYC, Intel Xeon).", "PBEsol points that relax a cluster, with the search for lower states (first steps chosen on PET-OMat-S v1.0.0, corrected to them), in our DFT code, 2 runs (61 to 62 atoms): 231 to 644 s each on 16 vCPUs (Intel Xeon, Intel Xeon 6975P-C).", "rev-vdW-DF2 points that relax a cluster, with the search for lower states (first steps chosen on PET-OMat-S v1.0.0, corrected to them), in our DFT code, 2 runs (61 to 62 atoms): 412 to 688 s each on 16 vCPUs (Intel Xeon).", "HSE06+D3(BJ) single point of a cluster on its slab, with the search for lower states, in our DFT code, 2 runs (61 to 62 atoms): 2,300 to 4,861 s each on 32 vCPUs (AMD EPYC 9755, Intel Xeon).", "r²SCAN+rVV10 single points of a cluster lifted off its slab, with the search for lower states, in our DFT code (2 atoms): 141 s on 8 vCPUs (AMD EPYC).", "r²SCAN+rVV10 relaxation of a clean slab in our DFT code (60 atoms): 111 s on 16 vCPUs (AMD EPYC).", "test of whether clusters break a slab's bonds, on the learned potential PET-MAD-S v1.6.0 (64 atoms): 187 s on 4 vCPUs (AMD EPYC).", "test of whether clusters break a slab's bonds, on the learned potential PET-OMat-S v1.0.0 (64 atoms): 154 s on 4 vCPUs (AMD EPYC).", "r²SCAN+rVV10 points that relax a cluster, in our DFT code (61 atoms): 167 s on 8 vCPUs (AMD EPYC).", "r²SCAN+rVV10 points that relax a cluster, with the search for lower states, in our DFT code (61 atoms): 365 s on 16 vCPUs (AMD EPYC).", "PBEsol relaxation of a clean slab in our DFT code, 2 runs (60 atoms): 14 to 120 s each on 16 vCPUs (AMD EPYC).", "rev-vdW-DF2 relaxation of a clean slab in our DFT code, 2 runs (60 atoms): 21 to 249 s each on 16 vCPUs (AMD EPYC, Intel Xeon).", "r²SCAN+rVV10 single point of a clean slab, with the search for lower states, in our DFT code (60 atoms): 86 s on 16 vCPUs (AMD EPYC).", "r²SCAN+rVV10 states of a free atom in our DFT code (1 atoms): 146 s on 8 vCPUs (AMD EPYC).", "r²SCAN+rVV10 relaxation of a bulk metal in our DFT code (2 atoms): 12 s on 8 vCPUs (AMD EPYC).", "r²SCAN+rVV10 single point of a clean slab, for its band edges, in our DFT code (60 atoms): 9 s on one H200.", "PBEsol single point of a clean slab, with the search for lower states, in our DFT code (60 atoms): 54 s on 16 vCPUs (AMD EPYC).", "PBEsol states of a free atom in our DFT code (1 atoms): 24 s on 8 vCPUs (AMD EPYC).", "PBEsol relaxation of a bulk metal in our DFT code (2 atoms): 9 s on 8 vCPUs (AMD EPYC).", "rev-vdW-DF2 single point of a clean slab, with the search for lower states, in our DFT code (60 atoms): 70 s on 16 vCPUs (AMD EPYC).", "rev-vdW-DF2 states of a free atom in our DFT code (1 atoms): 72 s on 8 vCPUs (AMD EPYC).", "rev-vdW-DF2 relaxation of a bulk metal in our DFT code (2 atoms): 9 s on 8 vCPUs (AMD EPYC).", "HSE06+D3(BJ) single point of a clean slab, with the search for lower states, in our DFT code (60 atoms): 43 s on one H200.", "HSE06+D3(BJ) states of a free atom in our DFT code (1 atoms): 34 s on 8 vCPUs (AMD EPYC).", "HSE06+D3(BJ) single point of a clean slab, for its band edges, in our DFT code (60 atoms): 15 s on one H200."]}